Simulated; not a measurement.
{"formula": "YSiF7", "space_group": "P2_1", "property": "orbital make-up of the electronic states", "method": {"name": "r²SCAN, with Löwdin's projections of the states", "program": "our DFT code", "known_error": "In our tests on 61 crystals, our DFT code and VASP agreed within 0.05 eV on a centre and 1 point on a share nine times in ten, but another choice of orbitals often changes a share by 10 to 60% of itself, and typically moves a centre by 0.1 eV, or by 0.3 for an early metal's d and 0.7 for a metal's p."}, "notes": ["Our DFT code projects the states on free atoms' orbitals, made orthogonal by Löwdin's method, and our own script averages over energy, so counts and shares are approximate.", "A shell's centre is the mean energy of the middle 80% of its filled states, over all its element's atoms, and its marks are the means around their 10% and 90% points. Its count includes its share of the bonds, so a formally empty shell has one too.", "What a shell has below the lowest energy that is counted, as in the 2s bands of N, O and F, is left out, so its count can be short.", "Energies are from the valence-band top, and states are counted down to −12 eV. A shell may have gaps between its marks, so its centre is a mean and needn't be a level. Weight in a distant band can pull a mark far out, and the centre too.", "The shares of the highest filled and the lowest empty state are means over any states that are degenerate with them. Those within 0.3 eV can differ, since a flatter band nearby can outweigh that state.", "The rest of the states lies in shells that aren't named, such as most elements' outer s, or in no orbital, as between the atoms. Most metals' empty p shells aren't projected on, so their neighbours' counts and shares take in part of that weight.", "The d shell of Y is wide enough to take in part of the neighbours' states, so its weight in the filled states can be too high.", "The remaining notes are on the crystal's structure and ground state.", "The gap of a halide in r²SCAN is typically 25 to 35% too narrow, by our tests."], "values": {"filled_shells": {"Y 4d": {"electrons_per_atom": 0.9, "centre_eV": -2.65, "lower_mark_eV": -4.9, "upper_mark_eV": -0.9}, "Si 3p": {"electrons_per_atom": 0.6, "centre_eV": -4.48, "lower_mark_eV": -4.8, "upper_mark_eV": -3.1}, "F 2p": {"electrons_per_atom": 5.6, "centre_eV": -1.91, "lower_mark_eV": -4.6, "upper_mark_eV": -0.3}}, "shares_within_0.3_eV_of_the_valence_band_top_percent": {"F 2p": 99}, "shares_within_0.3_eV_of_the_conduction_band_bottom_percent": {"Y 4d": 87, "F 2p": 7, "the rest": 5}, "shares_of_the_highest_filled_state_percent": {"F 2p": 99, "Y 4d": 1}, "shares_of_the_lowest_empty_state_percent": {"Y 4d": 84, "F 2p": 8, "the rest": 8}}, "structure": {"cell": {"a": 5.729, "b": 5.166, "c": 7.67, "beta": 101.69}, "sites": [["Y", "2a", 0.1661, 0, 0.1877], ["Si", "2a", 0.3053, 0.0175, 0.7191], ["F", "2a", 0.0842, 0.7999, 0.7123], ["F", "2a", 0.105, 0.263, 0.7017], ["F", "2a", 0.0969, 0.6333, 0.0365], ["F", "2a", 0.2646, 0.0054, 0.4958], ["F", "2a", 0.3514, 0.0349, 0.9439], ["F", "2a", 0.485, 0.281, 0.2628], ["F", "2a", 0.48, 0.7413, 0.2801]], "relaxed_in": "r²SCAN", "starting_structure": "a guess, made by putting other elements into another crystal's structure, and relaxing or resizing it with learned potentials"}, "ground_state": {"method": "r²SCAN", "program": "our DFT code", "energy_above_hull_meV_per_atom": 10, "magnetic_order": "none"}, "notes_on_the_results": {"notes": ["The remaining notes are on the crystal's structure and ground state.", "The crystal lies 10 meV per atom above another structure of this formula, one built by analogy with a form of YPtF₇, in space group P2_1/c."]}, "run_times": {"this_property": ["Our DFT code, r²SCAN single point with density of states (18 atoms, 100 k-points, 880-point k-mesh for the density of states): 48 s on 16 vCPUs (AMD EPYC)."]}}